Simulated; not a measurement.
{"reaction": "MoCl4 + Al(N(CH3)2)3 → Mo(N(CH3)2)Cl3 + Al(N(CH3)2)2Cl", "what": "Exchange of ligands in the gas: Cl on Mo changes places with N(CH3)2 on the Al of Al(N(CH3)2)3.", "about": "One reaction of two uncharged molecules in the gas. The first is a precursor for atomic layer or chemical vapour deposition, a fragment of one or the product of its earlier exchanges, and the other a co-reactant, etchant, by-product or radical that it may meet. Such reactions run where doses overlap, and are only analogues of those on a surface. The reaction was listed by rule, so the same pair may react faster in another way, and its molecules may never have been made. Each is taken as a monomer, though some, such as BH3 and many of Al's, dimerise. Formulas show which atoms are joined, and no multiple bonds.", "method": {"program": "PySCF 2.15.1, in Gaussian basis sets with density fitting. Elements beyond Kr have scalar-relativistic core potentials, and lighter ones no relativity.", "search": "The learned potential OrbMol-v2 searched each molecule's shapes, conformers and spins. It sought the path from random guesses with the bonds half made, and by drawing the free molecules together, and followed each saddle down on both sides. Isomers of one complex are taken to interconvert freely.", "structures": "The lowest few forms of each molecule and the lowest path's saddles were relaxed in ωB97X-D3(BJ), in def2-TZVP with def2-SVP on C and H. So were that path's intermediates, and the reactants' complex and the deepest one where the potential binds them by over 34 kJ/mol, in one whole spin. That functional also gave the harmonic vibrations (by finite differences), the dipoles, the Mayer bond orders and the Hirshfeld charges, whose free atoms are spherical, spin-restricted Hartree–Fock ones.", "energies": "Single points on those structures in def2-TZVPD, with no counterpoise correction. ωB97M-V is the main method, and each molecule has the spin that is lowest in it. Open shells are unrestricted, and so is a singlet saddle, pair's complex or molecule with a partly filled d shell, where ωB97X-D3(BJ) finds that lower. Those states were tested for stability only in that functional, from which the others start. The d⁰ molecules of Cr, Ru and Os were tested too, unless a doubt says otherwise, but are taken as open shells only where all four functionals prefer that by 8 kJ/mol or more, since exact exchange favours it. Other singlet molecules are restricted and untested. r²SCAN has no exact exchange, and usually puts barriers too low. Spin–orbit coupling is left out, but for the levels of free O, OH and halogen atoms, which are from separate first-order PBE0 runs in our DFT code.", "thermal_terms": "Ideal gases at 1 bar, of rigid rotors with unscaled harmonic vibrations, each in one conformer. The entropy of modes under about 100 cm⁻¹ is damped by Grimme's formula. All the methods share these terms.", "rates": "Transition-state theory from the free reactants over each saddle, with Eckart's tunnelling. That is in series with their meeting, as hard spheres 5 Å across, and with the products' parting, by detailed balance with such a meeting (or for a single product, with its falling apart at kT/h). They're forward rates, in the limit of high pressure, with any complex in a steady state. An error of 10 kJ/mol changes one eightfold at 300 °C. The shared entropies' error can be tenfold too, and isn't in the spread."}, "known_errors": ["Against measurements on small molecules, ωB97M-V missed three of our five marks. Its reaction enthalpies are off by 7 kJ/mol on average (8%) in 27 cases with no transition metal, which passed, and by 20 (24%) in 14 with one, which missed. Its 16 rates of abstraction are off threefold on average, which passed. Its 12 other rates are off twentyfold, and their changes between like cases by 106%, which missed. The worst are its only two of transition metals: Ti(NMe2)4 with NH3 is ten million times too slow, for no known reason, and Fe(CO)4 with H2, which changes spin, 20,000 times too fast. Its 20 activation energies are off by 7 kJ/mol (42%), which missed. In that order CCSD(T), which lacks that Ti case, is off by 6%, 16%, elevenfold, eightfold and 21%. Four more cases have no calculated rate. Nearly all the rates are of silanes and germanes, and none is of Mo, W, Ru, Rh or Ir, nor of an exchange between centres, a silylation, an addition to an oxo or a transfer of O.", "In 47 random cases with a rate, most of them small, a separate search from other random starts gave one over ten times higher in 1 (2%), by 300,000 times, and over ten times lower in 2.", "DFT refines only the potential's lowest saddle for a stage, unless that fails. "], "molecules": {"MoCl4": {"spin": "triplet", "other_spins_over_it_kJ_mol": {"singlet, as one determinant that mixes spins (⟨S²⟩ is 1.00 in ωB97M-V), so the pure spin's gap can be twice this": {"ωB97M-V": 33.9, "PW6B95-D3(BJ)": 32.3, "PBE0-D3(BJ)": 35.2, "r²SCAN-D4": 42.2}}, "reacting_bonds": ["Mo–Cl 2.22 Å, order 1.12"], "charges_e": ["Mo +0.61"], "dipole_D": 0.01, "symmetry_number": 12}, "Al(N(CH3)2)3": {"spin": "singlet", "reacting_bonds": ["Al–N 1.78 Å, order 1.11"], "charges_e": ["Al +0.58"], "dipole_D": 0.0, "symmetry_number": 6}, "Mo(N(CH3)2)Cl3": {"spin": "triplet", "other_spins_over_it_kJ_mol": {"singlet, as one determinant that mixes spins (⟨S²⟩ is 0.87 in ωB97M-V), so the pure spin's gap can be twice this": {"ωB97M-V": 28.0, "PW6B95-D3(BJ)": 25.0, "PBE0-D3(BJ)": 28.6, "r²SCAN-D4": 34.4}}, "reacting_bonds": ["Mo–N 1.86 Å, order 1.20"], "charges_e": ["Mo +0.61"], "dipole_D": 5.35, "symmetry_number": 1}, "Al(N(CH3)2)2Cl": {"spin": "singlet", "reacting_bonds": ["Al–Cl 2.10 Å, order 1.13"], "charges_e": ["Al +0.57"], "dipole_D": 2.26, "symmetry_number": 2}}, "reaction_enthalpy_at_298_K_kJ_mol": {"ωB97M-V": -73.2, "PW6B95-D3(BJ)": -67.6, "PBE0-D3(BJ)": -73.2, "r²SCAN-D4": -69.4, "range": "5.6 kJ/mol, 8% of their mean size", "signs": "agree"}, "of_which_zero_point_kJ_mol": 0.8, "reaction_entropy_at_298_K_J_mol_K": 33.9, "ωB97M-V_reaction_free_energy_at_1_bar_kJ_mol": {"100 °C": -85.8, "200 °C": -89.0, "300 °C": -92.3, "400 °C": -95.6}, "paths": [{"whole_spin": "triplet", "tries": 103, "path": "The lowest found. A lower one may exist.", "stages": [{"no_barrier": "On the potential the free reactants can fall together into an intermediate with both the old and the new bonds with no barrier. ωB97X-D3(BJ) single points at 20 places on that approach, from +7 to -209 kJ/mol over those molecules in their lowest spins, show none over 4 kJ/mol, though one between two of them wouldn't show, and that functional and basis tend to bind more than ωB97M-V does."}, {"no_barrier": "On the potential the free products can fall together into an intermediate with both the old and the new bonds with no barrier. ωB97X-D3(BJ) single points at 15 places on that approach, from -21 to -136 kJ/mol over those molecules in their lowest spins, show none over 4 kJ/mol, though one between two of them wouldn't show, and that functional and basis tend to bind more than ωB97M-V does."}], "lowest_complexes_found": [{"what": "the products' complex", "enthalpy_over_the_free_reactants_at_298_K_kJ_mol": {"ωB97M-V": -228.7, "PW6B95-D3(BJ)": -221.8, "PBE0-D3(BJ)": -224.6, "r²SCAN-D4": -212.3, "range": "16.4 kJ/mol, 7% of their mean size", "signs": "agree"}, "entropy_at_298_K_J_mol_K": -204.0, "parting": ["Mo–Cl 3.98 Å, order 0.00", "Al–N 1.95 Å, order 0.57"], "forming": ["Mo–N 2.06 Å, order 0.75", "Al–Cl 2.13 Å, order 1.16"], "other_bonds_between_the_two": ["Mo–N 2.25 Å, order 0.50"], "charge_on_the_first_reactants_atoms_e": -0.17, "spin_on_them": 1.89}, {"what": "an intermediate with both the old and the new bonds", "enthalpy_over_the_free_reactants_at_298_K_kJ_mol": {"ωB97M-V": -209.7, "PW6B95-D3(BJ)": -204.7, "PBE0-D3(BJ)": -197.8, "r²SCAN-D4": -187.5, "range": "22.2 kJ/mol, 11% of their mean size", "signs": "agree"}, "entropy_at_298_K_J_mol_K": -200.8, "parting": ["Mo–Cl 2.61 Å, order 0.49", "Al–N 1.89 Å, order 0.65"], "forming": ["Mo–N 2.20 Å, order 0.55", "Al–Cl 2.24 Å, order 0.82"], "other_bonds_between_the_two": ["Mo–N 2.29 Å, order 0.48"], "charge_on_the_first_reactants_atoms_e": -0.16, "spin_on_them": 1.94}]}], "rates": {"no_saddle": "The methods enter only by the reaction's free energy, so their agreement says nothing of the rate's error.", "°C": [100, 200, 300, 400], "log10_rate_constant_cm3_per_molecule_and_s": {"hard spheres": [-9.6, -9.6, -9.6, -9.5]}, "ωB97M-V_log10_chance_per_collision": [0.0, 0.0, 0.0, 0.0], "ωB97M-V_limited_at_300_°C_by": "the reactants' meeting, so this is only a ceiling, and the need to line up can make the real rate far lower"}, "doubts": ["Some of these results are doubtful; see the notes after them."], "notes_on_the_results": {"doubts": ["At 100 °C and 1 bar a complex's free energy in ωB97M-V is 67 kJ/mol under both the free reactants' and the products'. So once collisions have cooled it the pair can be held there, and the products may come far more slowly than this rate, which counts only free reactants."]}, "run_times": ["search over shapes, conformers and spins, with the learned potential OrbMol-v2, 3 runs (5 to 20 atoms): 18 to 57 s each on 4 vCPUs (AMD EPYC).", "ωB97X-D3(BJ) relaxations and vibrations, and single points in four functionals, in PySCF, 2 runs (5 to 28 atoms): 1,090 to 1,302 s each on 16 vCPUs (AMD EPYC).", "search over shapes, conformers and spins, with the learned potential OrbMol-v2 (28 atoms): 123 s on 16 vCPUs (AMD EPYC).", "ωB97X-D3(BJ) relaxations and vibrations, and single points in four functionals, in PySCF, 2 runs (13 to 20 atoms): 1,005 to 4,883 s each on 8 vCPUs (AMD EPYC).", "search for a reaction's path, with the learned potential OrbMol-v2 (33 atoms): 1,471 s on 16 vCPUs (AMD EPYC).", "ωB97X-D3(BJ) single points along a path, in PySCF, 2 runs (33 atoms): 3,006 to 5,058 s each on 32 vCPUs (AMD EPYC).", "ωB97X-D3(BJ) relaxation of a complex, its vibrations, and single points in four functionals, in PySCF, 3 runs (33 atoms): 10,065 to 21,799 s each on 32 vCPUs (AMD EPYC, Intel Xeon)."]}